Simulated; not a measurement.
{"series": "Thermal ALD on CoSi(100) with SiH4 and then H2", "what_changes": "the metal's precursor", "about": "These values are gathered from the members' own records, and the series may have further members that aren't given here. A pair of members is compared in the methods that have both. The methods disagree on it if two put it in opposite orders, each by more than any stated margin, and it's otherwise too close to tell if one is within that margin. Signs are counted likewise. A percentage is null where the mean size is within the margin. Agreement between methods doesn't show that they're right.", "quantities": [{"quantity": "the lowest temperature at which the film grows, limited or not, in K", "methods_and_checks": ["Our own mean-field simulations of thermal ALD on one face of the film, every 25 °C from 50 to 650 °C, with rate constants from plane-wave DFT: rev-vdW-DF2's structures and vibrations, and each functional's single points. Doses are 10 Pa of the precursor for 2 s and 100 Pa of each co-reactant for 10 s. optB88-vdW is close kin to rev-vdW-DF2, and RPBE has no dispersion, which can give a molecule a false barrier to landing. The model has only the film's own surface and buries free carbon only where a quantity says so, so it can miss the decomposition that ends a real window. It assumes that by-products never return, so that an uphill cycle can run, that a dose of Si or B limits itself, and that just one layer of a compound film can react in a cycle, and mixes freely. It also assumes that H and a co-reactant's own species don't crowd the precursor's, though in DFT's layers they do. Many windows rest on that, so a note gives rev-vdW-DF2's value with shared crowding where it differs. Each cycle has its own list of steps, whose choice can change a carbon-bearing precursor's growth hundreds of times, and decide whether there is any. A full layer can jam, since a step's products need their whole size in it, which can give a false lack of growth. Growth can be very sensitive to those sizes: making one residue 7% smaller cut one cycle's a hundredfold, and giving fragments that differ only in H their own sizes, in place of one, moved some onsets by over 200 K, in several functionals alike. Growth counts as the film's where it's near its composition, the precursor doesn't go on depositing with its residues, and no one foreign solid stays favoured, with over one atom a nm² of its foreign elements on the face, through all the doses (in unlimited growth, the precursor's) of the last cycle, or of most of the last ones where they swing. One usually is after some dose, so a real film may be impure. Growth doesn't count as self-limited where a longer dose of the precursor, or of a co-reactant with Al or Zn, was found to raise the deposit steeply, to several layers. All four functionals put every checked deposition from a halide, a carbonyl or RuO4 too far uphill, by about half of its enthalpy's mean size, so a lack of growth, or etching, may be false even where they agree. This model missed our pass mark against published processes (70% of each outcome right, and temperatures within 50 K, better than guessing their median and 75% in order). So did an earlier version, whose cases guided its changes. It ran at its own doses, on flat faces, and is fitted to no case, but wasn't built blind to any. Growth counted, self-limited or not, at any temperature that the paper tried, unless one foreign solid stayed favoured. The figures are rev-vdW-DF2's. Its new cases are too few for a pass. Of 6 processes that grew the metal, it grew it in 3, but all of those are just old cases with one more dose. In 6 that grew an oxide or a nitride, it grew no metal, but nothing else either. For 7 precursors, its temperatures of decomposition were a mean 219 K from the published ones (42% of the absolute temperature; +162 K with its sign), or 120 K (23%; +40 K) if their carbon can become graphite, against 85 K for guessing their median. Many of the published ones are only upper bounds, and one is disputed. On the old cases, which are no test of the changes, it grew the metal in 19 of the 24 that did (RPBE in 4, and rev-vdW-DF2 in 2 if every adsorbate crowds every other), and wrongly in 3 of the 11 that didn't. It was off by 78 K (16%; +58 K) in 18 lowest reported temperatures of growth, against 47 K for guessing, and by 267 K (50%; +255 K) in 8 of decomposition, or 126 K (24%; +37 K) with graphite, against 86 K. Temperatures outside 50 to 650 °C count as those ends, and without graphite 9 of the 15 precursors didn't decompose below 650 °C. Most of the processes that grew the metal burn the ligands of Ru, Rh or Ir, and none confirms the model's growth from a chloride, or of a silicide or an aluminide. The model also missed our pass mark on published processes for Co, Cu, Ni, Pt, W and four nitrides, with no silicide or aluminide among them. They were listed beforehand, but the model was then changed after runs on closely related cycles, and a few weren't calculated. In rev-vdW-DF2 it grew the metal in 13 of 15 that did (7 if every adsorbate crowds every other, and 4 in RPBE), though two of those were only a Cu precursor's own decomposition. The count stayed at 13 until more of nitrogen's steps were added, which made it 14, but that came after these results had been seen, so the gain is no test. It grew the metal in just 2 of 12 more that had been set aside as poorer tests. It grew a conducting nitride in 2 of 10 that did, and only from 450 °C. Of 28 that gave an oxide, another nitride or nothing, it wrongly grew the conductor in 11 (4 with that crowding), and nothing in 14. With O₂ or O₃ as the only co-reactant, all 12 processes of Co, Cu, Ni and W really gave oxides, but it gave the metal in 7. It was off by a mean 122 K (23% of the absolute temperature; +89 K with its sign) in 11 lowest reported temperatures of growth, most of all on the nitrides, against 79 K for guessing their median. In 11 temperatures of decomposition, many only bounds and none on Cu or Ni, it was off by 264 K (51%; +264 K), or 135 K (26%; +84 K) with graphite, against 66 K. Those figures count as 650 °C the 2 that didn't grow below that, and the 7 that didn't decompose (1 with graphite)."], "members": [{"member": "Co(CH2CHCH2)(CO)3", "note": "None up to 923 K in rev-vdW-DF2, r²SCAN+rVV10, optB88-vdW and RPBE. Any metal from the precursor by itself grows at this compound face's rates, though it would soon cover the face, so such growth may be false. The precursor's carbon has no sink in the model's main runs, so any that stays shuts the face, and limits the growth by assumption. A lack of deposition by the precursor alone, or a window's upper end, is therefore no sign that it's stable. In the other limit, if its carbon can also become graphite with no barrier, which may be too easy, the precursor alone first goes on depositing at 200 °C in rev-vdW-DF2. Only bare C atoms and chains become graphite, so any other fragments can jam the face, and delay that by over 100 K. Growth counts as self-limited at 375 to 650 °C in RPBE, though it's unlimited at a lower temperature. Only thresholds tell the two apart, so it may still rise in step with the dose. In rev-vdW-DF2 at 325 to 400 °C a dose converts or removes nearly all of the main solid in the one layer within reach, so with a deeper reach it might go on."}, {"member": "Co(CO)3(NO)", "note": "None up to 923 K in rev-vdW-DF2, r²SCAN+rVV10, optB88-vdW and RPBE. Any metal from the precursor by itself grows at this compound face's rates, though it would soon cover the face, so such growth may be false. The precursor's carbon has no sink in the model's main runs, so any that stays shuts the face, and limits the growth by assumption. A lack of deposition by the precursor alone, or a window's upper end, is therefore no sign that it's stable. In the other limit, if its carbon can also become graphite with no barrier, which may be too easy, the precursor alone first goes on depositing at 200 °C in rev-vdW-DF2. Only bare C atoms and chains become graphite, so any other fragments can jam the face, and delay that by over 100 K. Growth counts as self-limited at 350 to 425 °C in optB88-vdW, but may not be saturated, since at up to 100 K less the deposit rises steeply with a longer dose. At 150 °C in r²SCAN+rVV10 the cycles don't settle, but swing, and their mean is given. Such swings need the model's uniform layer, and may not be real. In rev-vdW-DF2 at 200 to 400 °C a dose converts or removes nearly all of the main solid in the one layer within reach, so with a deeper reach it might go on. Near or below the simulated amounts of O*, DFT's layers rebuild the face or react, so their saturation is unsure, and a real face may go on reacting."}, {"member": "Co(Me-amd)2", "note": "None up to 923 K in rev-vdW-DF2, r²SCAN+rVV10, optB88-vdW and RPBE. Any metal from the precursor by itself grows at this compound face's rates, though it would soon cover the face, so such growth may be false. As the precursor lands, a ligand already lets go of much of its hold on the metal, so its binding includes that, and its first barriers aren't those of the whole molecule. Whether a search finds such a form is partly chance, and can make similar precursors' binding differ by over 2 eV. The precursor's carbon has no sink in the model's main runs, so any that stays shuts the face, and limits the growth by assumption. A lack of deposition by the precursor alone, or a window's upper end, is therefore no sign that it's stable. In the other limit, if its carbon can also become graphite with no barrier, which may be too easy, the precursor alone first goes on depositing at 50 °C in rev-vdW-DF2. Only bare C atoms and chains become graphite, so any other fragments can jam the face, and delay that by over 100 K. Each functional takes free Co(Me-amd)2 at its own lowest spin, with 1 unpaired electron in rev-vdW-DF2, but 3 in r²SCAN+rVV10. On the face they all began from rev-vdW-DF2's spin, so one that favours another may bind it too weakly, by up to several tenths of an eV. In rev-vdW-DF2 at 125 to 200 °C a dose converts or removes nearly all of the main solid in the one layer within reach, so with a deeper reach it might go on."}, {"member": "Co(acac)2", "note": "None up to 923 K in rev-vdW-DF2, r²SCAN+rVV10, optB88-vdW and RPBE. Any metal from the precursor by itself grows at this compound face's rates, though it would soon cover the face, so such growth may be false. The precursor's carbon has no sink in the model's main runs, so any that stays shuts the face, and limits the growth by assumption. A lack of deposition by the precursor alone, or a window's upper end, is therefore no sign that it's stable. In the other limit, if its carbon can also become graphite with no barrier, which may be too easy, the precursor alone still stops up to 650 °C in rev-vdW-DF2. Other residues, or fragments that don't reach bare C, can still shut the face, so that is no sign of stability either. Each functional takes free Co(acac)2 at its own lowest spin, with 1 unpaired electron in rev-vdW-DF2, but 3 in r²SCAN+rVV10. On the face they all began from rev-vdW-DF2's spin, so one that favours another may bind it too weakly, by up to several tenths of an eV."}, {"member": "Co(acac)3", "note": "None up to 923 K in rev-vdW-DF2, r²SCAN+rVV10, optB88-vdW and RPBE. The precursor's carbon has no sink in the model's main runs, so any that stays shuts the face, and limits the growth by assumption. A lack of deposition by the precursor alone, or a window's upper end, is therefore no sign that it's stable. In the other limit, if its carbon can also become graphite with no barrier, which may be too easy, the precursor alone first goes on depositing at 325 °C in rev-vdW-DF2. Only bare C atoms and chains become graphite, so any other fragments can jam the face, and delay that by over 100 K."}, {"member": "Co(iPr-amd)2", "note": "None up to 923 K in rev-vdW-DF2, r²SCAN+rVV10, optB88-vdW and RPBE. Any metal from the precursor by itself grows at this compound face's rates, though it would soon cover the face, so such growth may be false. As the precursor lands, a ligand already lets go of much of its hold on the metal, so its binding includes that, and its first barriers aren't those of the whole molecule. Whether a search finds such a form is partly chance, and can make similar precursors' binding differ by over 2 eV. The precursor's carbon has no sink in the model's main runs, so any that stays shuts the face, and limits the growth by assumption. A lack of deposition by the precursor alone, or a window's upper end, is therefore no sign that it's stable. In the other limit, if its carbon can also become graphite with no barrier, which may be too easy, the precursor alone first goes on depositing at 100 °C in rev-vdW-DF2. Only bare C atoms and chains become graphite, so any other fragments can jam the face, and delay that by over 100 K. Each functional takes free Co(iPr-amd)2 at its own lowest spin, with 1 unpaired electron in rev-vdW-DF2, but 3 in r²SCAN+rVV10 and 3 in RPBE. On the face they all began from rev-vdW-DF2's spin, so one that favours another may bind it too weakly, by up to several tenths of an eV. Growth counts as self-limited at 175 to 400 °C in rev-vdW-DF2, though it's unlimited at a lower temperature. Only thresholds tell the two apart, so it may still rise in step with the dose. "}, {"member": "Co(iPr-dad)2", "note": "None up to 923 K in rev-vdW-DF2, r²SCAN+rVV10, optB88-vdW and RPBE. At 650 °C in optB88-vdW the deposit rises in step with the precursor's dose, though the precursor alone deposits almost nothing. That run has only the shared steps, and may crowd the precursor's own O, N or Si differently, so either result may be false. The precursor's carbon has no sink in the model's main runs, so any that stays shuts the face, and limits the growth by assumption. A lack of deposition by the precursor alone, or a window's upper end, is therefore no sign that it's stable. In the other limit, if its carbon can also become graphite with no barrier, which may be too easy, the precursor alone first goes on depositing at 275 °C in rev-vdW-DF2. Only bare C atoms and chains become graphite, so any other fragments can jam the face, and delay that by over 100 K. Growth counts as self-limited at 575 to 625 °C in optB88-vdW, but may not be saturated, since at up to 100 K less the deposit rises steeply with a longer dose."}, {"member": "Co(tmeda)Cl2", "note": "None up to 923 K in rev-vdW-DF2, r²SCAN+rVV10 and optB88-vdW. Perhaps lower in RPBE. At 50 °C in RPBE the deposit's ratio of Si to Co is over an eighth off 1, so some or all of it is another silicide or the metal, though it counts as CoSi. Any metal from the precursor by itself grows at this compound face's rates, though it would soon cover the face, so such growth may be false. As the precursor lands, a ligand already lets go of much of its hold on the metal, so its binding includes that, and its first barriers aren't those of the whole molecule. Whether a search finds such a form is partly chance, and can make similar precursors' binding differ by over 2 eV. The precursor's carbon has no sink in the model's main runs, so any that stays shuts the face, and limits the growth by assumption. A lack of deposition by the precursor alone, or a window's upper end, is therefore no sign that it's stable. In the other limit, if its carbon can also become graphite with no barrier, which may be too easy, the precursor alone first goes on depositing at 525 °C in rev-vdW-DF2. Only bare C atoms and chains become graphite, so any other fragments can jam the face, and delay that by over 100 K. In rev-vdW-DF2 at 250 to 400 °C a dose converts or removes nearly all of the main solid in the one layer within reach, so with a deeper reach it might go on.", "RPBE": 323.0}, {"member": "Co2(CO)8", "note": "None up to 923 K in rev-vdW-DF2, r²SCAN+rVV10, optB88-vdW and RPBE. Any metal from the precursor by itself grows at this compound face's rates, though it would soon cover the face, so such growth may be false. The precursor's carbon has no sink in the model's main runs, so any that stays shuts the face, and limits the growth by assumption. A lack of deposition by the precursor alone, or a window's upper end, is therefore no sign that it's stable. In the other limit, if its carbon can also become graphite with no barrier, which may be too easy, the precursor alone first goes on depositing at 125 °C in rev-vdW-DF2. Only bare C atoms and chains become graphite, so any other fragments can jam the face, and delay that by over 100 K."}, {"member": "CoCl2", "note": "None up to 923 K in rev-vdW-DF2, r²SCAN+rVV10 and optB88-vdW. Perhaps lower in RPBE. At 50 °C in RPBE the deposit's ratio of Si to Co is over an eighth off 1, so some or all of it is another silicide or the metal, though it counts as CoSi. For this halide the functionals may err downhill. rev-vdW-DF2's enthalpy of 1/2 [CoCl2]2(g) → Co(s) + Cl2(g) at 25 °C is 0.99 eV, 40% under ωB97M-V's 1.66 (which uses the metal's measured sublimation), and optB88-vdW's is near it. So their growth, above all by the precursor alone, may be false or begin too cold. Any metal from the precursor by itself grows at this compound face's rates, though it would soon cover the face, so such growth may be false. In rev-vdW-DF2 CoCl2's dose is over 10,000 times its vapour pressure at 50 to 225 °C, so it would probably just condense there. The model doesn't let it, so any growth there may be false. At 100 to 125 °C in rev-vdW-DF2 the cycles don't settle, but swing, and their mean is given. Such swings need the model's uniform layer, and may not be real. In rev-vdW-DF2 at 225 to 400 °C a dose converts or removes nearly all of the main solid in the one layer within reach, so with a deeper reach it might go on.", "RPBE": 323.0}, {"member": "CoCp(CO)2", "note": "None up to 923 K in rev-vdW-DF2, r²SCAN+rVV10, optB88-vdW and RPBE. With shared crowding, 723 K. Any metal from the precursor by itself grows at this compound face's rates, though it would soon cover the face, so such growth may be false. The precursor's carbon has no sink in the model's main runs, so any that stays shuts the face, and limits the growth by assumption. A lack of deposition by the precursor alone, or a window's upper end, is therefore no sign that it's stable. In the other limit, if its carbon can also become graphite with no barrier, which may be too easy, the precursor alone first goes on depositing at 425 °C in rev-vdW-DF2. Only bare C atoms and chains become graphite, so any other fragments can jam the face, and delay that by over 100 K."}, {"member": "CoCp2", "note": "None up to 923 K in rev-vdW-DF2, r²SCAN+rVV10, optB88-vdW and RPBE. Any metal from the precursor by itself grows at this compound face's rates, though it would soon cover the face, so such growth may be false. The precursor's carbon has no sink in the model's main runs, so any that stays shuts the face, and limits the growth by assumption. A lack of deposition by the precursor alone, or a window's upper end, is therefore no sign that it's stable. In the other limit, if its carbon can also become graphite with no barrier, which may be too easy, the precursor alone first goes on depositing at 400 °C in rev-vdW-DF2. Only bare C atoms and chains become graphite, so any other fragments can jam the face, and delay that by over 100 K."}, {"member": "CoH(PF3)4", "note": "None up to 923 K in rev-vdW-DF2, r²SCAN+rVV10, optB88-vdW and RPBE. Any metal from the precursor by itself grows at this compound face's rates, though it would soon cover the face, so such growth may be false. "}]}, {"quantity": "the lowest temperature at which the precursor by itself goes on depositing its metal, or a carbide, nitride, oxide or phosphide of it, in K", "methods_and_checks": ["Our own mean-field simulations of thermal ALD on one face of the film, every 25 °C from 50 to 650 °C, with rate constants from plane-wave DFT: rev-vdW-DF2's structures and vibrations, and each functional's single points. Doses are 10 Pa of the precursor for 2 s and 100 Pa of each co-reactant for 10 s. optB88-vdW is close kin to rev-vdW-DF2, and RPBE has no dispersion, which can give a molecule a false barrier to landing. The model has only the film's own surface and buries free carbon only where a quantity says so, so it can miss the decomposition that ends a real window. It assumes that by-products never return, so that an uphill cycle can run, that a dose of Si or B limits itself, and that just one layer of a compound film can react in a cycle, and mixes freely. It also assumes that H and a co-reactant's own species don't crowd the precursor's, though in DFT's layers they do. Many windows rest on that, so a note gives rev-vdW-DF2's value with shared crowding where it differs. Each cycle has its own list of steps, whose choice can change a carbon-bearing precursor's growth hundreds of times, and decide whether there is any. A full layer can jam, since a step's products need their whole size in it, which can give a false lack of growth. Growth can be very sensitive to those sizes: making one residue 7% smaller cut one cycle's a hundredfold, and giving fragments that differ only in H their own sizes, in place of one, moved some onsets by over 200 K, in several functionals alike. Growth counts as the film's where it's near its composition, the precursor doesn't go on depositing with its residues, and no one foreign solid stays favoured, with over one atom a nm² of its foreign elements on the face, through all the doses (in unlimited growth, the precursor's) of the last cycle, or of most of the last ones where they swing. One usually is after some dose, so a real film may be impure. Growth doesn't count as self-limited where a longer dose of the precursor, or of a co-reactant with Al or Zn, was found to raise the deposit steeply, to several layers. All four functionals put every checked deposition from a halide, a carbonyl or RuO4 too far uphill, by about half of its enthalpy's mean size, so a lack of growth, or etching, may be false even where they agree. This model missed our pass mark against published processes (70% of each outcome right, and temperatures within 50 K, better than guessing their median and 75% in order). So did an earlier version, whose cases guided its changes. It ran at its own doses, on flat faces, and is fitted to no case, but wasn't built blind to any. Growth counted, self-limited or not, at any temperature that the paper tried, unless one foreign solid stayed favoured. The figures are rev-vdW-DF2's. Its new cases are too few for a pass. Of 6 processes that grew the metal, it grew it in 3, but all of those are just old cases with one more dose. In 6 that grew an oxide or a nitride, it grew no metal, but nothing else either. For 7 precursors, its temperatures of decomposition were a mean 219 K from the published ones (42% of the absolute temperature; +162 K with its sign), or 120 K (23%; +40 K) if their carbon can become graphite, against 85 K for guessing their median. Many of the published ones are only upper bounds, and one is disputed. On the old cases, which are no test of the changes, it grew the metal in 19 of the 24 that did (RPBE in 4, and rev-vdW-DF2 in 2 if every adsorbate crowds every other), and wrongly in 3 of the 11 that didn't. It was off by 78 K (16%; +58 K) in 18 lowest reported temperatures of growth, against 47 K for guessing, and by 267 K (50%; +255 K) in 8 of decomposition, or 126 K (24%; +37 K) with graphite, against 86 K. Temperatures outside 50 to 650 °C count as those ends, and without graphite 9 of the 15 precursors didn't decompose below 650 °C. Most of the processes that grew the metal burn the ligands of Ru, Rh or Ir, and none confirms the model's growth from a chloride, or of a silicide or an aluminide. The model also missed our pass mark on published processes for Co, Cu, Ni, Pt, W and four nitrides, with no silicide or aluminide among them. They were listed beforehand, but the model was then changed after runs on closely related cycles, and a few weren't calculated. In rev-vdW-DF2 it grew the metal in 13 of 15 that did (7 if every adsorbate crowds every other, and 4 in RPBE), though two of those were only a Cu precursor's own decomposition. The count stayed at 13 until more of nitrogen's steps were added, which made it 14, but that came after these results had been seen, so the gain is no test. It grew the metal in just 2 of 12 more that had been set aside as poorer tests. It grew a conducting nitride in 2 of 10 that did, and only from 450 °C. Of 28 that gave an oxide, another nitride or nothing, it wrongly grew the conductor in 11 (4 with that crowding), and nothing in 14. With O₂ or O₃ as the only co-reactant, all 12 processes of Co, Cu, Ni and W really gave oxides, but it gave the metal in 7. It was off by a mean 122 K (23% of the absolute temperature; +89 K with its sign) in 11 lowest reported temperatures of growth, most of all on the nitrides, against 79 K for guessing their median. In 11 temperatures of decomposition, many only bounds and none on Cu or Ni, it was off by 264 K (51%; +264 K), or 135 K (26%; +84 K) with graphite, against 66 K. Those figures count as 650 °C the 2 that didn't grow below that, and the 7 that didn't decompose (1 with graphite)."], "members": [{"member": "Co(CH2CHCH2)(CO)3", "note": "Any metal from the precursor by itself grows at this compound face's rates, though it would soon cover the face, so such growth may be false. The precursor's carbon has no sink in the model's main runs, so any that stays shuts the face, and limits the growth by assumption. A lack of deposition by the precursor alone, or a window's upper end, is therefore no sign that it's stable. In the other limit, if its carbon can also become graphite with no barrier, which may be too easy, the precursor alone first goes on depositing at 200 °C in rev-vdW-DF2. Only bare C atoms and chains become graphite, so any other fragments can jam the face, and delay that by over 100 K.", "rev-vdW-DF2": 548.0, "optB88-vdW": 473.0, "RPBE": 548.0}, {"member": "Co(CO)3(NO)", "note": "Any metal from the precursor by itself grows at this compound face's rates, though it would soon cover the face, so such growth may be false. The precursor's carbon has no sink in the model's main runs, so any that stays shuts the face, and limits the growth by assumption. A lack of deposition by the precursor alone, or a window's upper end, is therefore no sign that it's stable. In the other limit, if its carbon can also become graphite with no barrier, which may be too easy, the precursor alone first goes on depositing at 200 °C in rev-vdW-DF2. Only bare C atoms and chains become graphite, so any other fragments can jam the face, and delay that by over 100 K. Near or below the simulated amounts of O*, DFT's layers rebuild the face or react, so their saturation is unsure, and a real face may go on reacting.", "rev-vdW-DF2": 473.0, "RPBE": 598.0}, {"member": "Co(Me-amd)2", "note": "Perhaps lower in rev-vdW-DF2, optB88-vdW and RPBE. With shared crowding, 348 K. Any metal from the precursor by itself grows at this compound face's rates, though it would soon cover the face, so such growth may be false. As the precursor lands, a ligand already lets go of much of its hold on the metal, so its binding includes that, and its first barriers aren't those of the whole molecule. Whether a search finds such a form is partly chance, and can make similar precursors' binding differ by over 2 eV. The precursor's carbon has no sink in the model's main runs, so any that stays shuts the face, and limits the growth by assumption. A lack of deposition by the precursor alone, or a window's upper end, is therefore no sign that it's stable. In the other limit, if its carbon can also become graphite with no barrier, which may be too easy, the precursor alone first goes on depositing at 50 °C in rev-vdW-DF2. Only bare C atoms and chains become graphite, so any other fragments can jam the face, and delay that by over 100 K. Each functional takes free Co(Me-amd)2 at its own lowest spin, with 1 unpaired electron in rev-vdW-DF2, but 3 in r²SCAN+rVV10. On the face they all began from rev-vdW-DF2's spin, so one that favours another may bind it too weakly, by up to several tenths of an eV.", "rev-vdW-DF2": 323.0, "optB88-vdW": 323.0, "RPBE": 323.0}, {"member": "Co(acac)2", "note": "No temperature can be given in r²SCAN+rVV10, optB88-vdW and RPBE. With shared crowding, 648 K. Any metal from the precursor by itself grows at this compound face's rates, though it would soon cover the face, so such growth may be false. The precursor's carbon has no sink in the model's main runs, so any that stays shuts the face, and limits the growth by assumption. A lack of deposition by the precursor alone, or a window's upper end, is therefore no sign that it's stable. In the other limit, if its carbon can also become graphite with no barrier, which may be too easy, the precursor alone still stops up to 650 °C in rev-vdW-DF2. Other residues, or fragments that don't reach bare C, can still shut the face, so that is no sign of stability either. Each functional takes free Co(acac)2 at its own lowest spin, with 1 unpaired electron in rev-vdW-DF2, but 3 in r²SCAN+rVV10. On the face they all began from rev-vdW-DF2's spin, so one that favours another may bind it too weakly, by up to several tenths of an eV.", "rev-vdW-DF2": 773.0}, {"member": "Co(acac)3", "note": "No temperature can be given in rev-vdW-DF2, r²SCAN+rVV10, optB88-vdW and RPBE. The precursor's carbon has no sink in the model's main runs, so any that stays shuts the face, and limits the growth by assumption. A lack of deposition by the precursor alone, or a window's upper end, is therefore no sign that it's stable. In the other limit, if its carbon can also become graphite with no barrier, which may be too easy, the precursor alone first goes on depositing at 325 °C in rev-vdW-DF2. Only bare C atoms and chains become graphite, so any other fragments can jam the face, and delay that by over 100 K."}, {"member": "Co(iPr-amd)2", "note": "No temperature can be given in r²SCAN+rVV10 and RPBE. Any metal from the precursor by itself grows at this compound face's rates, though it would soon cover the face, so such growth may be false. As the precursor lands, a ligand already lets go of much of its hold on the metal, so its binding includes that, and its first barriers aren't those of the whole molecule. Whether a search finds such a form is partly chance, and can make similar precursors' binding differ by over 2 eV. The precursor's carbon has no sink in the model's main runs, so any that stays shuts the face, and limits the growth by assumption. A lack of deposition by the precursor alone, or a window's upper end, is therefore no sign that it's stable. In the other limit, if its carbon can also become graphite with no barrier, which may be too easy, the precursor alone first goes on depositing at 100 °C in rev-vdW-DF2. Only bare C atoms and chains become graphite, so any other fragments can jam the face, and delay that by over 100 K. Each functional takes free Co(iPr-amd)2 at its own lowest spin, with 1 unpaired electron in rev-vdW-DF2, but 3 in r²SCAN+rVV10 and 3 in RPBE. On the face they all began from rev-vdW-DF2's spin, so one that favours another may bind it too weakly, by up to several tenths of an eV.", "rev-vdW-DF2": 373.0, "optB88-vdW": 598.0}, {"member": "Co(iPr-dad)2", "note": "No temperature can be given in rev-vdW-DF2, r²SCAN+rVV10, optB88-vdW and RPBE. With shared crowding, 898 K. At 650 °C in optB88-vdW the deposit rises in step with the precursor's dose, though the precursor alone deposits almost nothing. That run has only the shared steps, and may crowd the precursor's own O, N or Si differently, so either result may be false. The precursor's carbon has no sink in the model's main runs, so any that stays shuts the face, and limits the growth by assumption. A lack of deposition by the precursor alone, or a window's upper end, is therefore no sign that it's stable. In the other limit, if its carbon can also become graphite with no barrier, which may be too easy, the precursor alone first goes on depositing at 275 °C in rev-vdW-DF2. Only bare C atoms and chains become graphite, so any other fragments can jam the face, and delay that by over 100 K."}, {"member": "Co(tmeda)Cl2", "note": "No temperature can be given in r²SCAN+rVV10 and RPBE. Any metal from the precursor by itself grows at this compound face's rates, though it would soon cover the face, so such growth may be false. As the precursor lands, a ligand already lets go of much of its hold on the metal, so its binding includes that, and its first barriers aren't those of the whole molecule. Whether a search finds such a form is partly chance, and can make similar precursors' binding differ by over 2 eV. The precursor's carbon has no sink in the model's main runs, so any that stays shuts the face, and limits the growth by assumption. A lack of deposition by the precursor alone, or a window's upper end, is therefore no sign that it's stable. In the other limit, if its carbon can also become graphite with no barrier, which may be too easy, the precursor alone first goes on depositing at 525 °C in rev-vdW-DF2. Only bare C atoms and chains become graphite, so any other fragments can jam the face, and delay that by over 100 K.", "rev-vdW-DF2": 798.0, "optB88-vdW": 823.0}, {"member": "Co2(CO)8", "note": "Perhaps lower in RPBE. Any metal from the precursor by itself grows at this compound face's rates, though it would soon cover the face, so such growth may be false. The precursor's carbon has no sink in the model's main runs, so any that stays shuts the face, and limits the growth by assumption. A lack of deposition by the precursor alone, or a window's upper end, is therefore no sign that it's stable. In the other limit, if its carbon can also become graphite with no barrier, which may be too easy, the precursor alone first goes on depositing at 125 °C in rev-vdW-DF2. Only bare C atoms and chains become graphite, so any other fragments can jam the face, and delay that by over 100 K.", "rev-vdW-DF2": 398.0, "optB88-vdW": 398.0, "RPBE": 323.0}, {"member": "CoCl2", "note": "None up to 923 K in r²SCAN+rVV10 and RPBE. For this halide the functionals may err downhill. rev-vdW-DF2's enthalpy of 1/2 [CoCl2]2(g) → Co(s) + Cl2(g) at 25 °C is 0.99 eV, 40% under ωB97M-V's 1.66 (which uses the metal's measured sublimation), and optB88-vdW's is near it. So their growth, above all by the precursor alone, may be false or begin too cold. Any metal from the precursor by itself grows at this compound face's rates, though it would soon cover the face, so such growth may be false. In rev-vdW-DF2 CoCl2's dose is over 10,000 times its vapour pressure at 50 to 225 °C, so it would probably just condense there. The model doesn't let it, so any growth there may be false.", "optB88-vdW": 648.0}, {"member": "CoCp(CO)2", "note": "No temperature can be given in r²SCAN+rVV10 and RPBE. With shared crowding, 748 K. Any metal from the precursor by itself grows at this compound face's rates, though it would soon cover the face, so such growth may be false. The precursor's carbon has no sink in the model's main runs, so any that stays shuts the face, and limits the growth by assumption. A lack of deposition by the precursor alone, or a window's upper end, is therefore no sign that it's stable. In the other limit, if its carbon can also become graphite with no barrier, which may be too easy, the precursor alone first goes on depositing at 425 °C in rev-vdW-DF2. Only bare C atoms and chains become graphite, so any other fragments can jam the face, and delay that by over 100 K.", "rev-vdW-DF2": 848.0, "optB88-vdW": 748.0}, {"member": "CoCp2", "note": "No temperature can be given in rev-vdW-DF2, r²SCAN+rVV10 and RPBE. With shared crowding, 723 K. Any metal from the precursor by itself grows at this compound face's rates, though it would soon cover the face, so such growth may be false. The precursor's carbon has no sink in the model's main runs, so any that stays shuts the face, and limits the growth by assumption. A lack of deposition by the precursor alone, or a window's upper end, is therefore no sign that it's stable. In the other limit, if its carbon can also become graphite with no barrier, which may be too easy, the precursor alone first goes on depositing at 400 °C in rev-vdW-DF2. Only bare C atoms and chains become graphite, so any other fragments can jam the face, and delay that by over 100 K.", "optB88-vdW": 798.0}, {"member": "CoH(PF3)4", "note": "None up to 923 K in RPBE. With shared crowding, 873 K. Any metal from the precursor by itself grows at this compound face's rates, though it would soon cover the face, so such growth may be false.", "rev-vdW-DF2": 823.0, "optB88-vdW": 748.0}]}, {"quantity": "the lowest temperature at which one dose of the precursor by itself leaves a C atom a nm² in broken ligands, in K", "methods_and_checks": ["Our own mean-field simulations of thermal ALD on one face of the film, every 25 °C from 50 to 650 °C, with rate constants from plane-wave DFT: rev-vdW-DF2's structures and vibrations, and each functional's single points. Doses are 10 Pa of the precursor for 2 s and 100 Pa of each co-reactant for 10 s. optB88-vdW is close kin to rev-vdW-DF2, and RPBE has no dispersion, which can give a molecule a false barrier to landing. The model has only the film's own surface and buries free carbon only where a quantity says so, so it can miss the decomposition that ends a real window. It assumes that by-products never return, so that an uphill cycle can run, that a dose of Si or B limits itself, and that just one layer of a compound film can react in a cycle, and mixes freely. It also assumes that H and a co-reactant's own species don't crowd the precursor's, though in DFT's layers they do. Many windows rest on that, so a note gives rev-vdW-DF2's value with shared crowding where it differs. Each cycle has its own list of steps, whose choice can change a carbon-bearing precursor's growth hundreds of times, and decide whether there is any. A full layer can jam, since a step's products need their whole size in it, which can give a false lack of growth. Growth can be very sensitive to those sizes: making one residue 7% smaller cut one cycle's a hundredfold, and giving fragments that differ only in H their own sizes, in place of one, moved some onsets by over 200 K, in several functionals alike. Growth counts as the film's where it's near its composition, the precursor doesn't go on depositing with its residues, and no one foreign solid stays favoured, with over one atom a nm² of its foreign elements on the face, through all the doses (in unlimited growth, the precursor's) of the last cycle, or of most of the last ones where they swing. One usually is after some dose, so a real film may be impure. Growth doesn't count as self-limited where a longer dose of the precursor, or of a co-reactant with Al or Zn, was found to raise the deposit steeply, to several layers. All four functionals put every checked deposition from a halide, a carbonyl or RuO4 too far uphill, by about half of its enthalpy's mean size, so a lack of growth, or etching, may be false even where they agree. This model missed our pass mark against published processes (70% of each outcome right, and temperatures within 50 K, better than guessing their median and 75% in order). So did an earlier version, whose cases guided its changes. It ran at its own doses, on flat faces, and is fitted to no case, but wasn't built blind to any. Growth counted, self-limited or not, at any temperature that the paper tried, unless one foreign solid stayed favoured. The figures are rev-vdW-DF2's. Its new cases are too few for a pass. Of 6 processes that grew the metal, it grew it in 3, but all of those are just old cases with one more dose. In 6 that grew an oxide or a nitride, it grew no metal, but nothing else either. For 7 precursors, its temperatures of decomposition were a mean 219 K from the published ones (42% of the absolute temperature; +162 K with its sign), or 120 K (23%; +40 K) if their carbon can become graphite, against 85 K for guessing their median. Many of the published ones are only upper bounds, and one is disputed. On the old cases, which are no test of the changes, it grew the metal in 19 of the 24 that did (RPBE in 4, and rev-vdW-DF2 in 2 if every adsorbate crowds every other), and wrongly in 3 of the 11 that didn't. It was off by 78 K (16%; +58 K) in 18 lowest reported temperatures of growth, against 47 K for guessing, and by 267 K (50%; +255 K) in 8 of decomposition, or 126 K (24%; +37 K) with graphite, against 86 K. Temperatures outside 50 to 650 °C count as those ends, and without graphite 9 of the 15 precursors didn't decompose below 650 °C. Most of the processes that grew the metal burn the ligands of Ru, Rh or Ir, and none confirms the model's growth from a chloride, or of a silicide or an aluminide. The model also missed our pass mark on published processes for Co, Cu, Ni, Pt, W and four nitrides, with no silicide or aluminide among them. They were listed beforehand, but the model was then changed after runs on closely related cycles, and a few weren't calculated. In rev-vdW-DF2 it grew the metal in 13 of 15 that did (7 if every adsorbate crowds every other, and 4 in RPBE), though two of those were only a Cu precursor's own decomposition. The count stayed at 13 until more of nitrogen's steps were added, which made it 14, but that came after these results had been seen, so the gain is no test. It grew the metal in just 2 of 12 more that had been set aside as poorer tests. It grew a conducting nitride in 2 of 10 that did, and only from 450 °C. Of 28 that gave an oxide, another nitride or nothing, it wrongly grew the conductor in 11 (4 with that crowding), and nothing in 14. With O₂ or O₃ as the only co-reactant, all 12 processes of Co, Cu, Ni and W really gave oxides, but it gave the metal in 7. It was off by a mean 122 K (23% of the absolute temperature; +89 K with its sign) in 11 lowest reported temperatures of growth, most of all on the nitrides, against 79 K for guessing their median. In 11 temperatures of decomposition, many only bounds and none on Cu or Ni, it was off by 264 K (51%; +264 K), or 135 K (26%; +84 K) with graphite, against 66 K. Those figures count as 650 °C the 2 that didn't grow below that, and the 7 that didn't decompose (1 with graphite)."], "members": [{"member": "Co(CH2CHCH2)(CO)3", "note": "Any metal from the precursor by itself grows at this compound face's rates, though it would soon cover the face, so such growth may be false. The precursor's carbon has no sink in the model's main runs, so any that stays shuts the face, and limits the growth by assumption. A lack of deposition by the precursor alone, or a window's upper end, is therefore no sign that it's stable. In the other limit, if its carbon can also become graphite with no barrier, which may be too easy, the precursor alone first goes on depositing at 200 °C in rev-vdW-DF2. Only bare C atoms and chains become graphite, so any other fragments can jam the face, and delay that by over 100 K.", "rev-vdW-DF2": 398.0, "r²SCAN+rVV10": 423.0, "optB88-vdW": 398.0, "RPBE": 398.0}, {"member": "Co(CO)3(NO)", "note": "None up to 923 K in rev-vdW-DF2, r²SCAN+rVV10, optB88-vdW and RPBE. Any metal from the precursor by itself grows at this compound face's rates, though it would soon cover the face, so such growth may be false. The precursor's carbon has no sink in the model's main runs, so any that stays shuts the face, and limits the growth by assumption. A lack of deposition by the precursor alone, or a window's upper end, is therefore no sign that it's stable. In the other limit, if its carbon can also become graphite with no barrier, which may be too easy, the precursor alone first goes on depositing at 200 °C in rev-vdW-DF2. Only bare C atoms and chains become graphite, so any other fragments can jam the face, and delay that by over 100 K. Near or below the simulated amounts of O*, DFT's layers rebuild the face or react, so their saturation is unsure, and a real face may go on reacting."}, {"member": "Co(Me-amd)2", "note": "Perhaps lower in rev-vdW-DF2, r²SCAN+rVV10 and optB88-vdW. Any metal from the precursor by itself grows at this compound face's rates, though it would soon cover the face, so such growth may be false. As the precursor lands, a ligand already lets go of much of its hold on the metal, so its binding includes that, and its first barriers aren't those of the whole molecule. Whether a search finds such a form is partly chance, and can make similar precursors' binding differ by over 2 eV. The precursor's carbon has no sink in the model's main runs, so any that stays shuts the face, and limits the growth by assumption. A lack of deposition by the precursor alone, or a window's upper end, is therefore no sign that it's stable. In the other limit, if its carbon can also become graphite with no barrier, which may be too easy, the precursor alone first goes on depositing at 50 °C in rev-vdW-DF2. Only bare C atoms and chains become graphite, so any other fragments can jam the face, and delay that by over 100 K. Each functional takes free Co(Me-amd)2 at its own lowest spin, with 1 unpaired electron in rev-vdW-DF2, but 3 in r²SCAN+rVV10. On the face they all began from rev-vdW-DF2's spin, so one that favours another may bind it too weakly, by up to several tenths of an eV.", "rev-vdW-DF2": 323.0, "r²SCAN+rVV10": 323.0, "optB88-vdW": 323.0, "RPBE": 348.0}, {"member": "Co(acac)2", "note": "None up to 923 K in RPBE. Perhaps lower in rev-vdW-DF2, r²SCAN+rVV10 and optB88-vdW. Any metal from the precursor by itself grows at this compound face's rates, though it would soon cover the face, so such growth may be false. The precursor's carbon has no sink in the model's main runs, so any that stays shuts the face, and limits the growth by assumption. A lack of deposition by the precursor alone, or a window's upper end, is therefore no sign that it's stable. In the other limit, if its carbon can also become graphite with no barrier, which may be too easy, the precursor alone still stops up to 650 °C in rev-vdW-DF2. Other residues, or fragments that don't reach bare C, can still shut the face, so that is no sign of stability either. Each functional takes free Co(acac)2 at its own lowest spin, with 1 unpaired electron in rev-vdW-DF2, but 3 in r²SCAN+rVV10. On the face they all began from rev-vdW-DF2's spin, so one that favours another may bind it too weakly, by up to several tenths of an eV.", "rev-vdW-DF2": 323.0, "r²SCAN+rVV10": 323.0, "optB88-vdW": 323.0}, {"member": "Co(acac)3", "note": "None up to 923 K in RPBE. Perhaps lower in rev-vdW-DF2, r²SCAN+rVV10 and optB88-vdW. The precursor's carbon has no sink in the model's main runs, so any that stays shuts the face, and limits the growth by assumption. A lack of deposition by the precursor alone, or a window's upper end, is therefore no sign that it's stable. In the other limit, if its carbon can also become graphite with no barrier, which may be too easy, the precursor alone first goes on depositing at 325 °C in rev-vdW-DF2. Only bare C atoms and chains become graphite, so any other fragments can jam the face, and delay that by over 100 K.", "rev-vdW-DF2": 323.0, "r²SCAN+rVV10": 323.0, "optB88-vdW": 323.0}, {"member": "Co(iPr-amd)2", "note": "None up to 923 K in RPBE. Perhaps lower in rev-vdW-DF2, r²SCAN+rVV10 and optB88-vdW. Any metal from the precursor by itself grows at this compound face's rates, though it would soon cover the face, so such growth may be false. As the precursor lands, a ligand already lets go of much of its hold on the metal, so its binding includes that, and its first barriers aren't those of the whole molecule. Whether a search finds such a form is partly chance, and can make similar precursors' binding differ by over 2 eV. The precursor's carbon has no sink in the model's main runs, so any that stays shuts the face, and limits the growth by assumption. A lack of deposition by the precursor alone, or a window's upper end, is therefore no sign that it's stable. In the other limit, if its carbon can also become graphite with no barrier, which may be too easy, the precursor alone first goes on depositing at 100 °C in rev-vdW-DF2. Only bare C atoms and chains become graphite, so any other fragments can jam the face, and delay that by over 100 K. Each functional takes free Co(iPr-amd)2 at its own lowest spin, with 1 unpaired electron in rev-vdW-DF2, but 3 in r²SCAN+rVV10 and 3 in RPBE. On the face they all began from rev-vdW-DF2's spin, so one that favours another may bind it too weakly, by up to several tenths of an eV.", "rev-vdW-DF2": 323.0, "r²SCAN+rVV10": 323.0, "optB88-vdW": 323.0}, {"member": "Co(iPr-dad)2", "note": "None up to 923 K in RPBE. Perhaps lower in rev-vdW-DF2, r²SCAN+rVV10 and optB88-vdW. At 650 °C in optB88-vdW the deposit rises in step with the precursor's dose, though the precursor alone deposits almost nothing. That run has only the shared steps, and may crowd the precursor's own O, N or Si differently, so either result may be false. The precursor's carbon has no sink in the model's main runs, so any that stays shuts the face, and limits the growth by assumption. A lack of deposition by the precursor alone, or a window's upper end, is therefore no sign that it's stable. In the other limit, if its carbon can also become graphite with no barrier, which may be too easy, the precursor alone first goes on depositing at 275 °C in rev-vdW-DF2. Only bare C atoms and chains become graphite, so any other fragments can jam the face, and delay that by over 100 K.", "rev-vdW-DF2": 323.0, "r²SCAN+rVV10": 323.0, "optB88-vdW": 323.0}, {"member": "Co(tmeda)Cl2", "note": "None up to 923 K in RPBE. Any metal from the precursor by itself grows at this compound face's rates, though it would soon cover the face, so such growth may be false. As the precursor lands, a ligand already lets go of much of its hold on the metal, so its binding includes that, and its first barriers aren't those of the whole molecule. Whether a search finds such a form is partly chance, and can make similar precursors' binding differ by over 2 eV. The precursor's carbon has no sink in the model's main runs, so any that stays shuts the face, and limits the growth by assumption. A lack of deposition by the precursor alone, or a window's upper end, is therefore no sign that it's stable. In the other limit, if its carbon can also become graphite with no barrier, which may be too easy, the precursor alone first goes on depositing at 525 °C in rev-vdW-DF2. Only bare C atoms and chains become graphite, so any other fragments can jam the face, and delay that by over 100 K.", "rev-vdW-DF2": 423.0, "optB88-vdW": 473.0}, {"member": "Co2(CO)8", "note": "None up to 923 K in rev-vdW-DF2, r²SCAN+rVV10, optB88-vdW and RPBE. Any metal from the precursor by itself grows at this compound face's rates, though it would soon cover the face, so such growth may be false. The precursor's carbon has no sink in the model's main runs, so any that stays shuts the face, and limits the growth by assumption. A lack of deposition by the precursor alone, or a window's upper end, is therefore no sign that it's stable. In the other limit, if its carbon can also become graphite with no barrier, which may be too easy, the precursor alone first goes on depositing at 125 °C in rev-vdW-DF2. Only bare C atoms and chains become graphite, so any other fragments can jam the face, and delay that by over 100 K."}, {"member": "CoCp(CO)2", "note": "Perhaps lower in rev-vdW-DF2, r²SCAN+rVV10, optB88-vdW and RPBE. Any metal from the precursor by itself grows at this compound face's rates, though it would soon cover the face, so such growth may be false. The precursor's carbon has no sink in the model's main runs, so any that stays shuts the face, and limits the growth by assumption. A lack of deposition by the precursor alone, or a window's upper end, is therefore no sign that it's stable. In the other limit, if its carbon can also become graphite with no barrier, which may be too easy, the precursor alone first goes on depositing at 425 °C in rev-vdW-DF2. Only bare C atoms and chains become graphite, so any other fragments can jam the face, and delay that by over 100 K.", "rev-vdW-DF2": 323.0, "r²SCAN+rVV10": 323.0, "optB88-vdW": 323.0, "RPBE": 323.0}, {"member": "CoCp2", "note": "Perhaps lower in rev-vdW-DF2, r²SCAN+rVV10 and optB88-vdW. Any metal from the precursor by itself grows at this compound face's rates, though it would soon cover the face, so such growth may be false. The precursor's carbon has no sink in the model's main runs, so any that stays shuts the face, and limits the growth by assumption. A lack of deposition by the precursor alone, or a window's upper end, is therefore no sign that it's stable. In the other limit, if its carbon can also become graphite with no barrier, which may be too easy, the precursor alone first goes on depositing at 400 °C in rev-vdW-DF2. Only bare C atoms and chains become graphite, so any other fragments can jam the face, and delay that by over 100 K.", "rev-vdW-DF2": 323.0, "r²SCAN+rVV10": 323.0, "optB88-vdW": 323.0, "RPBE": 848.0}]}, {"quantity": "the lowest temperature at which the precursor by itself goes on depositing if its carbon can also become graphite with no barrier, in K", "methods_and_checks": ["Our own mean-field simulations of thermal ALD on one face of the film, every 25 °C from 50 to 650 °C, with rate constants from plane-wave DFT: rev-vdW-DF2's structures and vibrations, and each functional's single points. Doses are 10 Pa of the precursor for 2 s and 100 Pa of each co-reactant for 10 s. optB88-vdW is close kin to rev-vdW-DF2, and RPBE has no dispersion, which can give a molecule a false barrier to landing. The model has only the film's own surface and buries free carbon only where a quantity says so, so it can miss the decomposition that ends a real window. It assumes that by-products never return, so that an uphill cycle can run, that a dose of Si or B limits itself, and that just one layer of a compound film can react in a cycle, and mixes freely. It also assumes that H and a co-reactant's own species don't crowd the precursor's, though in DFT's layers they do. Many windows rest on that, so a note gives rev-vdW-DF2's value with shared crowding where it differs. Each cycle has its own list of steps, whose choice can change a carbon-bearing precursor's growth hundreds of times, and decide whether there is any. A full layer can jam, since a step's products need their whole size in it, which can give a false lack of growth. Growth can be very sensitive to those sizes: making one residue 7% smaller cut one cycle's a hundredfold, and giving fragments that differ only in H their own sizes, in place of one, moved some onsets by over 200 K, in several functionals alike. Growth counts as the film's where it's near its composition, the precursor doesn't go on depositing with its residues, and no one foreign solid stays favoured, with over one atom a nm² of its foreign elements on the face, through all the doses (in unlimited growth, the precursor's) of the last cycle, or of most of the last ones where they swing. One usually is after some dose, so a real film may be impure. Growth doesn't count as self-limited where a longer dose of the precursor, or of a co-reactant with Al or Zn, was found to raise the deposit steeply, to several layers. All four functionals put every checked deposition from a halide, a carbonyl or RuO4 too far uphill, by about half of its enthalpy's mean size, so a lack of growth, or etching, may be false even where they agree. This model missed our pass mark against published processes (70% of each outcome right, and temperatures within 50 K, better than guessing their median and 75% in order). So did an earlier version, whose cases guided its changes. It ran at its own doses, on flat faces, and is fitted to no case, but wasn't built blind to any. Growth counted, self-limited or not, at any temperature that the paper tried, unless one foreign solid stayed favoured. The figures are rev-vdW-DF2's. Its new cases are too few for a pass. Of 6 processes that grew the metal, it grew it in 3, but all of those are just old cases with one more dose. In 6 that grew an oxide or a nitride, it grew no metal, but nothing else either. For 7 precursors, its temperatures of decomposition were a mean 219 K from the published ones (42% of the absolute temperature; +162 K with its sign), or 120 K (23%; +40 K) if their carbon can become graphite, against 85 K for guessing their median. Many of the published ones are only upper bounds, and one is disputed. On the old cases, which are no test of the changes, it grew the metal in 19 of the 24 that did (RPBE in 4, and rev-vdW-DF2 in 2 if every adsorbate crowds every other), and wrongly in 3 of the 11 that didn't. It was off by 78 K (16%; +58 K) in 18 lowest reported temperatures of growth, against 47 K for guessing, and by 267 K (50%; +255 K) in 8 of decomposition, or 126 K (24%; +37 K) with graphite, against 86 K. Temperatures outside 50 to 650 °C count as those ends, and without graphite 9 of the 15 precursors didn't decompose below 650 °C. Most of the processes that grew the metal burn the ligands of Ru, Rh or Ir, and none confirms the model's growth from a chloride, or of a silicide or an aluminide. The model also missed our pass mark on published processes for Co, Cu, Ni, Pt, W and four nitrides, with no silicide or aluminide among them. They were listed beforehand, but the model was then changed after runs on closely related cycles, and a few weren't calculated. In rev-vdW-DF2 it grew the metal in 13 of 15 that did (7 if every adsorbate crowds every other, and 4 in RPBE), though two of those were only a Cu precursor's own decomposition. The count stayed at 13 until more of nitrogen's steps were added, which made it 14, but that came after these results had been seen, so the gain is no test. It grew the metal in just 2 of 12 more that had been set aside as poorer tests. It grew a conducting nitride in 2 of 10 that did, and only from 450 °C. Of 28 that gave an oxide, another nitride or nothing, it wrongly grew the conductor in 11 (4 with that crowding), and nothing in 14. With O₂ or O₃ as the only co-reactant, all 12 processes of Co, Cu, Ni and W really gave oxides, but it gave the metal in 7. It was off by a mean 122 K (23% of the absolute temperature; +89 K with its sign) in 11 lowest reported temperatures of growth, most of all on the nitrides, against 79 K for guessing their median. In 11 temperatures of decomposition, many only bounds and none on Cu or Ni, it was off by 264 K (51%; +264 K), or 135 K (26%; +84 K) with graphite, against 66 K. Those figures count as 650 °C the 2 that didn't grow below that, and the 7 that didn't decompose (1 with graphite)."], "members": [{"member": "Co(CH2CHCH2)(CO)3", "note": "Any metal from the precursor by itself grows at this compound face's rates, though it would soon cover the face, so such growth may be false. The precursor's carbon has no sink in the model's main runs, so any that stays shuts the face, and limits the growth by assumption. A lack of deposition by the precursor alone, or a window's upper end, is therefore no sign that it's stable. In the other limit, if its carbon can also become graphite with no barrier, which may be too easy, the precursor alone first goes on depositing at 200 °C in rev-vdW-DF2. Only bare C atoms and chains become graphite, so any other fragments can jam the face, and delay that by over 100 K.", "rev-vdW-DF2": 473.0, "optB88-vdW": 473.0, "RPBE": 523.0}, {"member": "Co(CO)3(NO)", "note": "Any metal from the precursor by itself grows at this compound face's rates, though it would soon cover the face, so such growth may be false. The precursor's carbon has no sink in the model's main runs, so any that stays shuts the face, and limits the growth by assumption. A lack of deposition by the precursor alone, or a window's upper end, is therefore no sign that it's stable. In the other limit, if its carbon can also become graphite with no barrier, which may be too easy, the precursor alone first goes on depositing at 200 °C in rev-vdW-DF2. Only bare C atoms and chains become graphite, so any other fragments can jam the face, and delay that by over 100 K. Near or below the simulated amounts of O*, DFT's layers rebuild the face or react, so their saturation is unsure, and a real face may go on reacting.", "rev-vdW-DF2": 473.0, "r²SCAN+rVV10": 473.0, "RPBE": 598.0}, {"member": "Co(Me-amd)2", "note": "Perhaps lower in rev-vdW-DF2, optB88-vdW and RPBE. With shared crowding, 348 K. Any metal from the precursor by itself grows at this compound face's rates, though it would soon cover the face, so such growth may be false. As the precursor lands, a ligand already lets go of much of its hold on the metal, so its binding includes that, and its first barriers aren't those of the whole molecule. Whether a search finds such a form is partly chance, and can make similar precursors' binding differ by over 2 eV. The precursor's carbon has no sink in the model's main runs, so any that stays shuts the face, and limits the growth by assumption. A lack of deposition by the precursor alone, or a window's upper end, is therefore no sign that it's stable. In the other limit, if its carbon can also become graphite with no barrier, which may be too easy, the precursor alone first goes on depositing at 50 °C in rev-vdW-DF2. Only bare C atoms and chains become graphite, so any other fragments can jam the face, and delay that by over 100 K. Each functional takes free Co(Me-amd)2 at its own lowest spin, with 1 unpaired electron in rev-vdW-DF2, but 3 in r²SCAN+rVV10. On the face they all began from rev-vdW-DF2's spin, so one that favours another may bind it too weakly, by up to several tenths of an eV.", "rev-vdW-DF2": 323.0, "r²SCAN+rVV10": 423.0, "optB88-vdW": 323.0, "RPBE": 323.0}, {"member": "Co(acac)2", "note": "No temperature can be given in rev-vdW-DF2, r²SCAN+rVV10, optB88-vdW and RPBE. With shared crowding, 598 K. Any metal from the precursor by itself grows at this compound face's rates, though it would soon cover the face, so such growth may be false. The precursor's carbon has no sink in the model's main runs, so any that stays shuts the face, and limits the growth by assumption. A lack of deposition by the precursor alone, or a window's upper end, is therefore no sign that it's stable. In the other limit, if its carbon can also become graphite with no barrier, which may be too easy, the precursor alone still stops up to 650 °C in rev-vdW-DF2. Other residues, or fragments that don't reach bare C, can still shut the face, so that is no sign of stability either. Each functional takes free Co(acac)2 at its own lowest spin, with 1 unpaired electron in rev-vdW-DF2, but 3 in r²SCAN+rVV10. On the face they all began from rev-vdW-DF2's spin, so one that favours another may bind it too weakly, by up to several tenths of an eV."}, {"member": "Co(acac)3", "note": "No temperature can be given in RPBE. The precursor's carbon has no sink in the model's main runs, so any that stays shuts the face, and limits the growth by assumption. A lack of deposition by the precursor alone, or a window's upper end, is therefore no sign that it's stable. In the other limit, if its carbon can also become graphite with no barrier, which may be too easy, the precursor alone first goes on depositing at 325 °C in rev-vdW-DF2. Only bare C atoms and chains become graphite, so any other fragments can jam the face, and delay that by over 100 K.", "rev-vdW-DF2": 598.0, "r²SCAN+rVV10": 923.0, "optB88-vdW": 923.0}, {"member": "Co(iPr-amd)2", "note": "No temperature can be given in RPBE. Any metal from the precursor by itself grows at this compound face's rates, though it would soon cover the face, so such growth may be false. As the precursor lands, a ligand already lets go of much of its hold on the metal, so its binding includes that, and its first barriers aren't those of the whole molecule. Whether a search finds such a form is partly chance, and can make similar precursors' binding differ by over 2 eV. The precursor's carbon has no sink in the model's main runs, so any that stays shuts the face, and limits the growth by assumption. A lack of deposition by the precursor alone, or a window's upper end, is therefore no sign that it's stable. In the other limit, if its carbon can also become graphite with no barrier, which may be too easy, the precursor alone first goes on depositing at 100 °C in rev-vdW-DF2. Only bare C atoms and chains become graphite, so any other fragments can jam the face, and delay that by over 100 K. Each functional takes free Co(iPr-amd)2 at its own lowest spin, with 1 unpaired electron in rev-vdW-DF2, but 3 in r²SCAN+rVV10 and 3 in RPBE. On the face they all began from rev-vdW-DF2's spin, so one that favours another may bind it too weakly, by up to several tenths of an eV.", "rev-vdW-DF2": 373.0, "optB88-vdW": 598.0}, {"member": "Co(iPr-dad)2", "note": "No temperature can be given in RPBE. At 650 °C in optB88-vdW the deposit rises in step with the precursor's dose, though the precursor alone deposits almost nothing. That run has only the shared steps, and may crowd the precursor's own O, N or Si differently, so either result may be false. The precursor's carbon has no sink in the model's main runs, so any that stays shuts the face, and limits the growth by assumption. A lack of deposition by the precursor alone, or a window's upper end, is therefore no sign that it's stable. In the other limit, if its carbon can also become graphite with no barrier, which may be too easy, the precursor alone first goes on depositing at 275 °C in rev-vdW-DF2. Only bare C atoms and chains become graphite, so any other fragments can jam the face, and delay that by over 100 K.", "rev-vdW-DF2": 548.0, "r²SCAN+rVV10": 573.0, "optB88-vdW": 573.0}, {"member": "Co(tmeda)Cl2", "note": "Any metal from the precursor by itself grows at this compound face's rates, though it would soon cover the face, so such growth may be false. As the precursor lands, a ligand already lets go of much of its hold on the metal, so its binding includes that, and its first barriers aren't those of the whole molecule. Whether a search finds such a form is partly chance, and can make similar precursors' binding differ by over 2 eV. The precursor's carbon has no sink in the model's main runs, so any that stays shuts the face, and limits the growth by assumption. A lack of deposition by the precursor alone, or a window's upper end, is therefore no sign that it's stable. In the other limit, if its carbon can also become graphite with no barrier, which may be too easy, the precursor alone first goes on depositing at 525 °C in rev-vdW-DF2. Only bare C atoms and chains become graphite, so any other fragments can jam the face, and delay that by over 100 K.", "rev-vdW-DF2": 798.0, "r²SCAN+rVV10": 773.0, "optB88-vdW": 823.0, "RPBE": 873.0}, {"member": "Co2(CO)8", "note": "Perhaps lower in RPBE. Any metal from the precursor by itself grows at this compound face's rates, though it would soon cover the face, so such growth may be false. The precursor's carbon has no sink in the model's main runs, so any that stays shuts the face, and limits the growth by assumption. A lack of deposition by the precursor alone, or a window's upper end, is therefore no sign that it's stable. In the other limit, if its carbon can also become graphite with no barrier, which may be too easy, the precursor alone first goes on depositing at 125 °C in rev-vdW-DF2. Only bare C atoms and chains become graphite, so any other fragments can jam the face, and delay that by over 100 K.", "rev-vdW-DF2": 398.0, "r²SCAN+rVV10": 398.0, "optB88-vdW": 398.0, "RPBE": 323.0}, {"member": "CoCp(CO)2", "note": "Any metal from the precursor by itself grows at this compound face's rates, though it would soon cover the face, so such growth may be false. The precursor's carbon has no sink in the model's main runs, so any that stays shuts the face, and limits the growth by assumption. A lack of deposition by the precursor alone, or a window's upper end, is therefore no sign that it's stable. In the other limit, if its carbon can also become graphite with no barrier, which may be too easy, the precursor alone first goes on depositing at 425 °C in rev-vdW-DF2. Only bare C atoms and chains become graphite, so any other fragments can jam the face, and delay that by over 100 K.", "rev-vdW-DF2": 698.0, "r²SCAN+rVV10": 723.0, "optB88-vdW": 673.0, "RPBE": 598.0}, {"member": "CoCp2", "note": "With shared crowding, 648 K. Any metal from the precursor by itself grows at this compound face's rates, though it would soon cover the face, so such growth may be false. The precursor's carbon has no sink in the model's main runs, so any that stays shuts the face, and limits the growth by assumption. A lack of deposition by the precursor alone, or a window's upper end, is therefore no sign that it's stable. In the other limit, if its carbon can also become graphite with no barrier, which may be too easy, the precursor alone first goes on depositing at 400 °C in rev-vdW-DF2. Only bare C atoms and chains become graphite, so any other fragments can jam the face, and delay that by over 100 K.", "rev-vdW-DF2": 673.0, "r²SCAN+rVV10": 723.0, "optB88-vdW": 648.0, "RPBE": 923.0}]}, {"quantity": "the width of the film's window of self-limited growth up to 400 °C, in K (25 for each temperature in it)", "methods_and_checks": ["Our own mean-field simulations of thermal ALD on one face of the film, every 25 °C from 50 to 650 °C, with rate constants from plane-wave DFT: rev-vdW-DF2's structures and vibrations, and each functional's single points. Doses are 10 Pa of the precursor for 2 s and 100 Pa of each co-reactant for 10 s. optB88-vdW is close kin to rev-vdW-DF2, and RPBE has no dispersion, which can give a molecule a false barrier to landing. The model has only the film's own surface and buries free carbon only where a quantity says so, so it can miss the decomposition that ends a real window. It assumes that by-products never return, so that an uphill cycle can run, that a dose of Si or B limits itself, and that just one layer of a compound film can react in a cycle, and mixes freely. It also assumes that H and a co-reactant's own species don't crowd the precursor's, though in DFT's layers they do. Many windows rest on that, so a note gives rev-vdW-DF2's value with shared crowding where it differs. Each cycle has its own list of steps, whose choice can change a carbon-bearing precursor's growth hundreds of times, and decide whether there is any. A full layer can jam, since a step's products need their whole size in it, which can give a false lack of growth. Growth can be very sensitive to those sizes: making one residue 7% smaller cut one cycle's a hundredfold, and giving fragments that differ only in H their own sizes, in place of one, moved some onsets by over 200 K, in several functionals alike. Growth counts as the film's where it's near its composition, the precursor doesn't go on depositing with its residues, and no one foreign solid stays favoured, with over one atom a nm² of its foreign elements on the face, through all the doses (in unlimited growth, the precursor's) of the last cycle, or of most of the last ones where they swing. One usually is after some dose, so a real film may be impure. Growth doesn't count as self-limited where a longer dose of the precursor, or of a co-reactant with Al or Zn, was found to raise the deposit steeply, to several layers. All four functionals put every checked deposition from a halide, a carbonyl or RuO4 too far uphill, by about half of its enthalpy's mean size, so a lack of growth, or etching, may be false even where they agree. This model missed our pass mark against published processes (70% of each outcome right, and temperatures within 50 K, better than guessing their median and 75% in order). So did an earlier version, whose cases guided its changes. It ran at its own doses, on flat faces, and is fitted to no case, but wasn't built blind to any. Growth counted, self-limited or not, at any temperature that the paper tried, unless one foreign solid stayed favoured. The figures are rev-vdW-DF2's. Its new cases are too few for a pass. Of 6 processes that grew the metal, it grew it in 3, but all of those are just old cases with one more dose. In 6 that grew an oxide or a nitride, it grew no metal, but nothing else either. For 7 precursors, its temperatures of decomposition were a mean 219 K from the published ones (42% of the absolute temperature; +162 K with its sign), or 120 K (23%; +40 K) if their carbon can become graphite, against 85 K for guessing their median. Many of the published ones are only upper bounds, and one is disputed. On the old cases, which are no test of the changes, it grew the metal in 19 of the 24 that did (RPBE in 4, and rev-vdW-DF2 in 2 if every adsorbate crowds every other), and wrongly in 3 of the 11 that didn't. It was off by 78 K (16%; +58 K) in 18 lowest reported temperatures of growth, against 47 K for guessing, and by 267 K (50%; +255 K) in 8 of decomposition, or 126 K (24%; +37 K) with graphite, against 86 K. Temperatures outside 50 to 650 °C count as those ends, and without graphite 9 of the 15 precursors didn't decompose below 650 °C. Most of the processes that grew the metal burn the ligands of Ru, Rh or Ir, and none confirms the model's growth from a chloride, or of a silicide or an aluminide. The model also missed our pass mark on published processes for Co, Cu, Ni, Pt, W and four nitrides, with no silicide or aluminide among them. They were listed beforehand, but the model was then changed after runs on closely related cycles, and a few weren't calculated. In rev-vdW-DF2 it grew the metal in 13 of 15 that did (7 if every adsorbate crowds every other, and 4 in RPBE), though two of those were only a Cu precursor's own decomposition. The count stayed at 13 until more of nitrogen's steps were added, which made it 14, but that came after these results had been seen, so the gain is no test. It grew the metal in just 2 of 12 more that had been set aside as poorer tests. It grew a conducting nitride in 2 of 10 that did, and only from 450 °C. Of 28 that gave an oxide, another nitride or nothing, it wrongly grew the conductor in 11 (4 with that crowding), and nothing in 14. With O₂ or O₃ as the only co-reactant, all 12 processes of Co, Cu, Ni and W really gave oxides, but it gave the metal in 7. It was off by a mean 122 K (23% of the absolute temperature; +89 K with its sign) in 11 lowest reported temperatures of growth, most of all on the nitrides, against 79 K for guessing their median. In 11 temperatures of decomposition, many only bounds and none on Cu or Ni, it was off by 264 K (51%; +264 K), or 135 K (26%; +84 K) with graphite, against 66 K. Those figures count as 650 °C the 2 that didn't grow below that, and the 7 that didn't decompose (1 with graphite)."], "members": [{"member": "Co(CH2CHCH2)(CO)3", "note": "Any metal from the precursor by itself grows at this compound face's rates, though it would soon cover the face, so such growth may be false. The precursor's carbon has no sink in the model's main runs, so any that stays shuts the face, and limits the growth by assumption. A lack of deposition by the precursor alone, or a window's upper end, is therefore no sign that it's stable. In the other limit, if its carbon can also become graphite with no barrier, which may be too easy, the precursor alone first goes on depositing at 200 °C in rev-vdW-DF2. Only bare C atoms and chains become graphite, so any other fragments can jam the face, and delay that by over 100 K. Growth counts as self-limited at 375 to 650 °C in RPBE, though it's unlimited at a lower temperature. Only thresholds tell the two apart, so it may still rise in step with the dose. In rev-vdW-DF2 at 325 to 400 °C a dose converts or removes nearly all of the main solid in the one layer within reach, so with a deeper reach it might go on.", "rev-vdW-DF2": 0.0, "r²SCAN+rVV10": 0.0, "optB88-vdW": 0.0, "RPBE": 0.0}, {"member": "Co(CO)3(NO)", "note": "Any metal from the precursor by itself grows at this compound face's rates, though it would soon cover the face, so such growth may be false. The precursor's carbon has no sink in the model's main runs, so any that stays shuts the face, and limits the growth by assumption. A lack of deposition by the precursor alone, or a window's upper end, is therefore no sign that it's stable. In the other limit, if its carbon can also become graphite with no barrier, which may be too easy, the precursor alone first goes on depositing at 200 °C in rev-vdW-DF2. Only bare C atoms and chains become graphite, so any other fragments can jam the face, and delay that by over 100 K. Growth counts as self-limited at 350 to 425 °C in optB88-vdW, but may not be saturated, since at up to 100 K less the deposit rises steeply with a longer dose. At 150 °C in r²SCAN+rVV10 the cycles don't settle, but swing, and their mean is given. Such swings need the model's uniform layer, and may not be real. In rev-vdW-DF2 at 200 to 400 °C a dose converts or removes nearly all of the main solid in the one layer within reach, so with a deeper reach it might go on. Near or below the simulated amounts of O*, DFT's layers rebuild the face or react, so their saturation is unsure, and a real face may go on reacting.", "rev-vdW-DF2": 0.0, "r²SCAN+rVV10": 0.0, "optB88-vdW": 0.0, "RPBE": 0.0}, {"member": "Co(Me-amd)2", "note": "Any metal from the precursor by itself grows at this compound face's rates, though it would soon cover the face, so such growth may be false. As the precursor lands, a ligand already lets go of much of its hold on the metal, so its binding includes that, and its first barriers aren't those of the whole molecule. Whether a search finds such a form is partly chance, and can make similar precursors' binding differ by over 2 eV. The precursor's carbon has no sink in the model's main runs, so any that stays shuts the face, and limits the growth by assumption. A lack of deposition by the precursor alone, or a window's upper end, is therefore no sign that it's stable. In the other limit, if its carbon can also become graphite with no barrier, which may be too easy, the precursor alone first goes on depositing at 50 °C in rev-vdW-DF2. Only bare C atoms and chains become graphite, so any other fragments can jam the face, and delay that by over 100 K. Each functional takes free Co(Me-amd)2 at its own lowest spin, with 1 unpaired electron in rev-vdW-DF2, but 3 in r²SCAN+rVV10. On the face they all began from rev-vdW-DF2's spin, so one that favours another may bind it too weakly, by up to several tenths of an eV. In rev-vdW-DF2 at 125 to 200 °C a dose converts or removes nearly all of the main solid in the one layer within reach, so with a deeper reach it might go on.", "rev-vdW-DF2": 0.0, "r²SCAN+rVV10": 0.0, "optB88-vdW": 0.0, "RPBE": 0.0}, {"member": "Co(acac)2", "note": "Any metal from the precursor by itself grows at this compound face's rates, though it would soon cover the face, so such growth may be false. The precursor's carbon has no sink in the model's main runs, so any that stays shuts the face, and limits the growth by assumption. A lack of deposition by the precursor alone, or a window's upper end, is therefore no sign that it's stable. In the other limit, if its carbon can also become graphite with no barrier, which may be too easy, the precursor alone still stops up to 650 °C in rev-vdW-DF2. Other residues, or fragments that don't reach bare C, can still shut the face, so that is no sign of stability either. Each functional takes free Co(acac)2 at its own lowest spin, with 1 unpaired electron in rev-vdW-DF2, but 3 in r²SCAN+rVV10. On the face they all began from rev-vdW-DF2's spin, so one that favours another may bind it too weakly, by up to several tenths of an eV.", "rev-vdW-DF2": 0.0, "r²SCAN+rVV10": 0.0, "optB88-vdW": 0.0, "RPBE": 0.0}, {"member": "Co(acac)3", "note": "The precursor's carbon has no sink in the model's main runs, so any that stays shuts the face, and limits the growth by assumption. A lack of deposition by the precursor alone, or a window's upper end, is therefore no sign that it's stable. In the other limit, if its carbon can also become graphite with no barrier, which may be too easy, the precursor alone first goes on depositing at 325 °C in rev-vdW-DF2. Only bare C atoms and chains become graphite, so any other fragments can jam the face, and delay that by over 100 K.", "rev-vdW-DF2": 0.0, "r²SCAN+rVV10": 0.0, "optB88-vdW": 0.0, "RPBE": 0.0}, {"member": "Co(iPr-amd)2", "note": "Any metal from the precursor by itself grows at this compound face's rates, though it would soon cover the face, so such growth may be false. As the precursor lands, a ligand already lets go of much of its hold on the metal, so its binding includes that, and its first barriers aren't those of the whole molecule. Whether a search finds such a form is partly chance, and can make similar precursors' binding differ by over 2 eV. The precursor's carbon has no sink in the model's main runs, so any that stays shuts the face, and limits the growth by assumption. A lack of deposition by the precursor alone, or a window's upper end, is therefore no sign that it's stable. In the other limit, if its carbon can also become graphite with no barrier, which may be too easy, the precursor alone first goes on depositing at 100 °C in rev-vdW-DF2. Only bare C atoms and chains become graphite, so any other fragments can jam the face, and delay that by over 100 K. Each functional takes free Co(iPr-amd)2 at its own lowest spin, with 1 unpaired electron in rev-vdW-DF2, but 3 in r²SCAN+rVV10 and 3 in RPBE. On the face they all began from rev-vdW-DF2's spin, so one that favours another may bind it too weakly, by up to several tenths of an eV. Growth counts as self-limited at 175 to 400 °C in rev-vdW-DF2, though it's unlimited at a lower temperature. Only thresholds tell the two apart, so it may still rise in step with the dose. ", "rev-vdW-DF2": 0.0, "r²SCAN+rVV10": 0.0, "optB88-vdW": 0.0, "RPBE": 0.0}, {"member": "Co(iPr-dad)2", "note": "At 650 °C in optB88-vdW the deposit rises in step with the precursor's dose, though the precursor alone deposits almost nothing. That run has only the shared steps, and may crowd the precursor's own O, N or Si differently, so either result may be false. The precursor's carbon has no sink in the model's main runs, so any that stays shuts the face, and limits the growth by assumption. A lack of deposition by the precursor alone, or a window's upper end, is therefore no sign that it's stable. In the other limit, if its carbon can also become graphite with no barrier, which may be too easy, the precursor alone first goes on depositing at 275 °C in rev-vdW-DF2. Only bare C atoms and chains become graphite, so any other fragments can jam the face, and delay that by over 100 K. Growth counts as self-limited at 575 to 625 °C in optB88-vdW, but may not be saturated, since at up to 100 K less the deposit rises steeply with a longer dose.", "rev-vdW-DF2": 0.0, "r²SCAN+rVV10": 0.0, "optB88-vdW": 0.0, "RPBE": 0.0}, {"member": "Co(tmeda)Cl2", "note": "At 50 °C in RPBE the deposit's ratio of Si to Co is over an eighth off 1, so some or all of it is another silicide or the metal, though it counts as CoSi. Any metal from the precursor by itself grows at this compound face's rates, though it would soon cover the face, so such growth may be false. As the precursor lands, a ligand already lets go of much of its hold on the metal, so its binding includes that, and its first barriers aren't those of the whole molecule. Whether a search finds such a form is partly chance, and can make similar precursors' binding differ by over 2 eV. The precursor's carbon has no sink in the model's main runs, so any that stays shuts the face, and limits the growth by assumption. A lack of deposition by the precursor alone, or a window's upper end, is therefore no sign that it's stable. In the other limit, if its carbon can also become graphite with no barrier, which may be too easy, the precursor alone first goes on depositing at 525 °C in rev-vdW-DF2. Only bare C atoms and chains become graphite, so any other fragments can jam the face, and delay that by over 100 K. In rev-vdW-DF2 at 250 to 400 °C a dose converts or removes nearly all of the main solid in the one layer within reach, so with a deeper reach it might go on.", "rev-vdW-DF2": 0.0, "r²SCAN+rVV10": 0.0, "optB88-vdW": 0.0, "RPBE": 25.0}, {"member": "Co2(CO)8", "note": "Any metal from the precursor by itself grows at this compound face's rates, though it would soon cover the face, so such growth may be false. The precursor's carbon has no sink in the model's main runs, so any that stays shuts the face, and limits the growth by assumption. A lack of deposition by the precursor alone, or a window's upper end, is therefore no sign that it's stable. In the other limit, if its carbon can also become graphite with no barrier, which may be too easy, the precursor alone first goes on depositing at 125 °C in rev-vdW-DF2. Only bare C atoms and chains become graphite, so any other fragments can jam the face, and delay that by over 100 K.", "rev-vdW-DF2": 0.0, "r²SCAN+rVV10": 0.0, "optB88-vdW": 0.0, "RPBE": 0.0}, {"member": "CoCl2", "note": "At 50 °C in RPBE the deposit's ratio of Si to Co is over an eighth off 1, so some or all of it is another silicide or the metal, though it counts as CoSi. For this halide the functionals may err downhill. rev-vdW-DF2's enthalpy of 1/2 [CoCl2]2(g) → Co(s) + Cl2(g) at 25 °C is 0.99 eV, 40% under ωB97M-V's 1.66 (which uses the metal's measured sublimation), and optB88-vdW's is near it. So their growth, above all by the precursor alone, may be false or begin too cold. Any metal from the precursor by itself grows at this compound face's rates, though it would soon cover the face, so such growth may be false. In rev-vdW-DF2 CoCl2's dose is over 10,000 times its vapour pressure at 50 to 225 °C, so it would probably just condense there. The model doesn't let it, so any growth there may be false. At 100 to 125 °C in rev-vdW-DF2 the cycles don't settle, but swing, and their mean is given. Such swings need the model's uniform layer, and may not be real. In rev-vdW-DF2 at 225 to 400 °C a dose converts or removes nearly all of the main solid in the one layer within reach, so with a deeper reach it might go on.", "rev-vdW-DF2": 0.0, "r²SCAN+rVV10": 0.0, "optB88-vdW": 0.0, "RPBE": 25.0}, {"member": "CoCp(CO)2", "note": "Any metal from the precursor by itself grows at this compound face's rates, though it would soon cover the face, so such growth may be false. The precursor's carbon has no sink in the model's main runs, so any that stays shuts the face, and limits the growth by assumption. A lack of deposition by the precursor alone, or a window's upper end, is therefore no sign that it's stable. In the other limit, if its carbon can also become graphite with no barrier, which may be too easy, the precursor alone first goes on depositing at 425 °C in rev-vdW-DF2. Only bare C atoms and chains become graphite, so any other fragments can jam the face, and delay that by over 100 K.", "rev-vdW-DF2": 0.0, "r²SCAN+rVV10": 0.0, "optB88-vdW": 0.0, "RPBE": 0.0}, {"member": "CoCp2", "note": "Any metal from the precursor by itself grows at this compound face's rates, though it would soon cover the face, so such growth may be false. The precursor's carbon has no sink in the model's main runs, so any that stays shuts the face, and limits the growth by assumption. A lack of deposition by the precursor alone, or a window's upper end, is therefore no sign that it's stable. In the other limit, if its carbon can also become graphite with no barrier, which may be too easy, the precursor alone first goes on depositing at 400 °C in rev-vdW-DF2. Only bare C atoms and chains become graphite, so any other fragments can jam the face, and delay that by over 100 K.", "rev-vdW-DF2": 0.0, "r²SCAN+rVV10": 0.0, "optB88-vdW": 0.0, "RPBE": 0.0}, {"member": "CoH(PF3)4", "note": "Any metal from the precursor by itself grows at this compound face's rates, though it would soon cover the face, so such growth may be false. ", "rev-vdW-DF2": 0.0, "r²SCAN+rVV10": 0.0, "optB88-vdW": 0.0, "RPBE": 0.0}], "agreement": {"margin": 25.0, "all methods but RPBE": {"on_each_member's_sign": {"agree": 0, "disagree": 0, "too_close_to_tell": 13}, "on_each_pair's_order": {"agree": 0, "disagree": 0, "too_close_to_tell": 78}}, "all methods": {"on_each_member's_sign": {"agree": 0, "disagree": 0, "too_close_to_tell": 13}, "on_each_pair's_order": {"agree": 0, "disagree": 0, "too_close_to_tell": 78}}, "r²SCAN+rVV10 against rev-vdW-DF2": {"on_each_member's_sign": {"agree": 0, "disagree": 0, "too_close_to_tell": 13}, "on_each_pair's_order": {"agree": 0, "disagree": 0, "too_close_to_tell": 78}, "mean_difference": 0.0, "mean_absolute_difference_as_percent_of_the_mean_size": null, "mean_absolute_difference_in_changes_between_members_as_percent_of_their_mean_size": null}, "optB88-vdW against rev-vdW-DF2": {"on_each_member's_sign": {"agree": 0, "disagree": 0, "too_close_to_tell": 13}, "on_each_pair's_order": {"agree": 0, "disagree": 0, "too_close_to_tell": 78}, "mean_difference": 0.0, "mean_absolute_difference_as_percent_of_the_mean_size": null, "mean_absolute_difference_in_changes_between_members_as_percent_of_their_mean_size": null}, "RPBE against rev-vdW-DF2": {"on_each_member's_sign": {"agree": 0, "disagree": 0, "too_close_to_tell": 13}, "on_each_pair's_order": {"agree": 0, "disagree": 0, "too_close_to_tell": 78}, "mean_difference": 3.85, "mean_absolute_difference_as_percent_of_the_mean_size": null, "mean_absolute_difference_in_changes_between_members_as_percent_of_their_mean_size": null}}}]}